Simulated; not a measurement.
{"series": "added HX (2.2 per nm², or 1/3 for each (1×1) cell of the unreconstructed face), on bare AlN(10-10)", "what_changes": "the halogen X", "about": "These values are gathered from the members' own records, and the series may have further members that aren't given here. A pair of members is compared in the methods that have both. The methods disagree on it if two put it in opposite orders, each by more than any stated margin, and it's otherwise too close to tell if one is within that margin. Signs are counted likewise. A percentage is null where the mean size is within the margin. Agreement between methods doesn't show that they're right.", "quantities": [{"quantity": "the mean energy of HX(g) → HX(surface, split or whole), in eV", "methods_and_checks": ["r²SCAN+rVV10, on the lowest structures that a search on learned potentials and DFT's relaxations found. A mean or a change counts from the starting surface. RPBE, rev-vdW-DF2 and HSE06 are single points on the r²SCAN+rVV10 structures and lattice, and of those only rev-vdW-DF2 has dispersion. The cell keeps the untreated lattice, so a modified layer can be strained. Energies have no zero-point, thermal or spin–orbit terms, and none is a barrier. These values haven't been checked against measurements."], "members": [{"member": "F", "note": "The added atoms lie on the surface, and break none of its back bonds. Still whole: 0 of the 2 HF.", "r²SCAN+rVV10": -3.92, "RPBE": -3.34, "rev-vdW-DF2": -3.65, "HSE06": -3.7}, {"member": "Cl", "note": "The added atoms lie on the surface, and break none of its back bonds. Still whole: 0 of the 2 HCl.", "r²SCAN+rVV10": -3.71, "RPBE": -3.05, "rev-vdW-DF2": -3.44, "HSE06": -3.47}, {"member": "Br", "note": "The added atoms lie on the surface, and break none of its back bonds. Still whole: 0 of the 2 HBr.", "r²SCAN+rVV10": -3.72, "RPBE": -3.03, "rev-vdW-DF2": -3.45, "HSE06": -3.47}], "agreement": {"margin": 0.03, "all methods": {"on_each_member's_sign": {"agree": 3, "disagree": 0}, "on_each_pair's_order": {"agree": 2, "disagree": 0, "too_close_to_tell": 1}}, "RPBE against r²SCAN+rVV10": {"on_each_member's_sign": {"agree": 3, "disagree": 0}, "on_each_pair's_order": {"agree": 2, "disagree": 0, "too_close_to_tell": 1}, "mean_difference": 0.643, "mean_absolute_difference_as_percent_of_the_mean_size": 17.0, "mean_absolute_difference_in_changes_between_members_as_percent_of_their_mean_size": 52.4}, "rev-vdW-DF2 against r²SCAN+rVV10": {"on_each_member's_sign": {"agree": 3, "disagree": 0}, "on_each_pair's_order": {"agree": 2, "disagree": 0, "too_close_to_tell": 1}, "mean_difference": 0.27, "mean_absolute_difference_as_percent_of_the_mean_size": 7.1, "mean_absolute_difference_in_changes_between_members_as_percent_of_their_mean_size": 0.0}, "HSE06 against r²SCAN+rVV10": {"on_each_member's_sign": {"agree": 3, "disagree": 0}, "on_each_pair's_order": {"agree": 2, "disagree": 0, "too_close_to_tell": 1}, "mean_difference": 0.237, "mean_absolute_difference_as_percent_of_the_mean_size": 6.3, "mean_absolute_difference_in_changes_between_members_as_percent_of_their_mean_size": 14.3}}}, {"quantity": "the rise of the vacuum level over the slab's inside, in eV", "methods_and_checks": ["r²SCAN+rVV10, on the lowest structures that a search on learned potentials and DFT's relaxations found. A mean or a change counts from the starting surface. RPBE, rev-vdW-DF2 and HSE06 are single points on the r²SCAN+rVV10 structures and lattice, and of those only rev-vdW-DF2 has dispersion. The cell keeps the untreated lattice, so a modified layer can be strained. Energies have no zero-point, thermal or spin–orbit terms, and none is a barrier. These values haven't been checked against measurements."], "members": [{"member": "F", "r²SCAN+rVV10": 0.81, "RPBE": 0.8, "rev-vdW-DF2": 0.77, "HSE06": 0.87}, {"member": "Cl", "r²SCAN+rVV10": 0.98, "RPBE": 0.98, "rev-vdW-DF2": 0.92, "HSE06": 1.05}, {"member": "Br", "r²SCAN+rVV10": 0.99, "RPBE": 0.98, "rev-vdW-DF2": 0.9, "HSE06": 1.05}], "agreement": {"margin": 0.03, "all methods": {"on_each_member's_sign": {"agree": 3, "disagree": 0}, "on_each_pair's_order": {"agree": 2, "disagree": 0, "too_close_to_tell": 1}}, "RPBE against r²SCAN+rVV10": {"on_each_member's_sign": {"agree": 3, "disagree": 0}, "on_each_pair's_order": {"agree": 2, "disagree": 0, "too_close_to_tell": 1}, "mean_difference": -0.00667, "mean_absolute_difference_as_percent_of_the_mean_size": 0.7, "mean_absolute_difference_in_changes_between_members_as_percent_of_their_mean_size": 5.6}, "rev-vdW-DF2 against r²SCAN+rVV10": {"on_each_member's_sign": {"agree": 3, "disagree": 0}, "on_each_pair's_order": {"agree": 2, "disagree": 0, "too_close_to_tell": 1}, "mean_difference": -0.0633, "mean_absolute_difference_as_percent_of_the_mean_size": 6.8, "mean_absolute_difference_in_changes_between_members_as_percent_of_their_mean_size": 27.8}, "HSE06 against r²SCAN+rVV10": {"on_each_member's_sign": {"agree": 3, "disagree": 0}, "on_each_pair's_order": {"agree": 2, "disagree": 0, "too_close_to_tell": 1}, "mean_difference": 0.0633, "mean_absolute_difference_as_percent_of_the_mean_size": 6.8, "mean_absolute_difference_in_changes_between_members_as_percent_of_their_mean_size": 5.6}}}]}